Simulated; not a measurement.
{"formula": "Rb2CrTe3O12", "space_group": "R-3m", "property": "effective masses", "method": {"name": "r²SCAN without spin–orbit coupling or phonons, as the bare bands' conductivity masses, averaged over each edge's carriers at 300 K", "program": "The DFT code and BoltzTraP2 26.3.1", "known_error": "We have no test on magnets or on bands as narrow as its holes', whose masses depend strongly on the functional, and whose real carriers often hop as small polarons."}, "notes": ["A carrier's mass is the harmonic mean over directions.", "The distance to the next band is the least at one k-point, among the states within 0.1 eV of the edge.", "The masses are averaged over magnetic domains.", "The moments are held in their order, which a real crystal may have lost at 300 K. Another order, even of nearly the same energy, can halve or double a heavy mass.", "The remaining notes are on the crystal's structure and ground state.", "r²SCAN can choose the wrong magnetic order, or give one to a crystal that really has none."], "caution": "Some of these results are doubtful; see the notes after them.", "values": {"electron_mass_mₑ": 1.8, "electron_masses_by_direction_mₑ": {"in the ab plane": 3.1, "along c": 0.96}, "electron_density_of_states_mass_mₑ": 2.1, "effective_density_of_conduction_states_at_300_K_per_cm3": 7.9e+19, "distance_to_the_next_conduction_band_of_its_spin_eV": 1.35, "hole_mass_mₑ": 4.8, "hole_masses_by_direction_mₑ": {"in the ab plane": 5.7, "along c": 3.7}, "hole_density_of_states_mass_mₑ": 4.7, "effective_density_of_valence_states_at_300_K_per_cm3": 2.5e+20, "distance_to_the_next_valence_band_of_its_spin_eV": 0.22}, "structure": {"cell": {"a": 7.169, "c": 17.097}, "sites": [["Rb", "6c", 0, 0, 0.3691], ["Cr", "3a", 0, 0, 0], ["Te", "9d", 0.5, 0, 0.5], ["O", "18h", 0.1279, 0.8721, 0.9394], ["O", "18h", 0.1314, 0.8686, 0.1941]], "relaxed_in": "r²SCAN", "starting_structure": "a guess, made by putting other elements into another crystal's structure, and relaxing or resizing it with learned potentials"}, "ground_state": {"method": "r²SCAN", "program": "dft", "energy_above_hull_meV_per_atom": 0, "magnetic_order": "antiferromagnetic"}, "notes_on_the_results": {"notes": ["The gap of these bands, 0.41 eV, is well under HSE06's, 2.31, but HSE06 can overstate the gaps of such compounds, so either may be the nearer.", "The real crystal may be a metal, without these band edges.", "The magnetic cell is twice as large as the crystal's primitive cell. That folds the bands, so the next band can be the same one, brought from another wavevector.", "The remaining notes are on the crystal's structure and ground state.", "In its magnetic order, a distortion strains the crystal by up to 0.4% and shifts atoms by up to 0.03 Å, which is averaged out in the structure that is given.", "Without a U, the gap in r²SCAN of a compound with moments on an open d shell can be several times too narrow."]}, "run_times": {"this_property": ["r²SCAN single point with band energies, 5 runs (36 atoms, 81 k-points, spin-polarised): from 54 s (bands at 34 k-points) to 5.7 min (bands at 320 k-points) on 16 vCPUs (Intel Xeon), summing to 14 min.", "BoltzTraP2, band interpolation and Boltzmann transport (36 atoms, 6 bands, 377 irreducible k-points): 5 s on 4 vCPUs (Intel Xeon).", "Together these used 3.7 vCPU-hours."]}}